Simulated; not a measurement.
{"material": "I4/m Nb₅Te₄(100) on C2/c LuNbO₄(010)", "family": "metals on semiconductors and insulators", "design": {"substrate": "LuNbO4", "film": "Nb5Te4", "fit": 1}, "method": "One abrupt interface between two stoichiometric slabs in vacuum, at 0 K, with the film strained to the substrate. Indices are on the axes of each space group's standard setting. Each crystal was relaxed beforehand in r²SCAN+rVV10 in VASP. The learned potential PET-MAD ranked its faces and endings, and with D3 chose the arrangement, and but for magnetic metals and some other magnets set the film's thinning and inner displacements and each slab's far face, which DFT holds as they are. r²SCAN+rVV10 in our DFT code (PAW, 480 eV, dipole correction) relaxed up to 6 Å on each side of the interface, and the same atoms of each slab alone, for up to three pairs of endings. The values are those of the pair with the highest work of separation less the cost of its two cuts, which is the potential's less what the bare slabs gain in DFT. Band edges are those of the unstrained bulk crystals in HSE06, plus any spin–orbit shift from r²SCAN in VASP, lined up by the atoms' potentials in each slab's middle, and followed to the interface along any field there.", "check_against_measurements": {"summary": "The barriers were compared with published measurements on 249 pairs, whatever face was measured and with a pair's two barriers related by its measured gap, and were 0.45 eV off for electrons and 0.53 for holes (root mean square), with the largest misses on wide gaps. Their differences between two substrates under one metal beat predicting none, though for electrons only narrowly without the gaps of over 5 eV, but those between two metals on one substrate didn't: they were 0.44 eV off against 0.38, though 70% of those measured at 0.2 eV or more had the right sign. The works were compared with those of 62 pairs, mostly from liquid drops on ceramics or glass and then raised by 28% (the median by which the solid metals' calculated surface energies exceed their liquids' measured surface tensions), and were 0.76 J/m² too high on average, most of all on nitrides, SiC and diamond, and their differences were worse than predicting none (1.04 against 0.54 J/m²). The dipole is unchecked. Where two metals' barriers were calculated to differ by 0.65 eV or more, the measured difference was typically a third of that, so a ranking of metals is the calculation's, and may not hold in real contacts. The 25 electron barriers that were calculated at 0.6 eV or less, with 1.5 eV or more for holes, were 0.5 eV too low on average. About a fifth of the library was added after this comparison: most of its magnets, ordered alloys and semimetals, every crystal of over 24 atoms, and those with Pr, Nd or a noble gas. Eleven electron barriers with those metals, seven of them Cr's, were then 0.77 eV off, or 0.43 without Cr on BN, which was 2.2 eV too low. Three more were stopped unfinished.", "properties": {"electron barrier": {"bar": "missed, with an error in a change of substrate of 0.63 eV, against a bar of 0.40 and 1.31 for predicting no change", "least_change_taken_as_resolved": "0.65 eV"}, "hole barrier": {"bar": "missed, with an error in a change of substrate of 0.80 eV, against a bar of 0.40 and 1.71 for predicting no change", "least_change_taken_as_resolved": "0.8 eV"}}, "failed": {"a barrier's change between two metals on one substrate": "an error of 0.44 eV, against a bar of 0.40 and 0.38 for predicting no change", "work of separation": "an error in a change of 1.04 J/m², against a bar of 0.45 and 0.54 for predicting no change"}}, "known_limit": "Against measurements of liquid metals on crystals with a gap, this method's works of separation did worse than predicting no change. They are those of ideal, clean faces, and can be many times the measured ones, above all on diamond, SiC and nitrides. Where our DFT code holds a lanthanide's 4f shell in the core, it uses pslibrary's PAW files with an added f projector. That projector was set by agreement with VASP, so a repeat in VASP isn't wholly independent.", "warnings": ["The 4f electrons of Lu are held in the core, as for a trivalent atom, by pslibrary's PAW files with an added f projector that was set by agreement with VASP.", "Nothing tests how far the two crystals would react in time, or whether this interface could be grown. Other faces, endings or oxygen contents can give very different values."], "caution": "Some of these results are doubtful; see the notes after them.", "substrate": {"formula": "LuNbO4", "space_group": "C2/c", "lattice_lengths_A": [6.954, 10.71, 5.019], "face": "(010)", "cells_in_the_ending": 1, "outer_planes_before_relaxing": "O₂, LuNb at 1.0 Å, O₂ at 1.9 Å, O₂ at 2.6 Å", "on_the_relaxed_bare_face": "each element's outermost atom lies at a depth of 0.0 Å for O, 1.0 Å for Lu and 1.0 Å for Nb", "hse06_gap_eV": 5.2, "r2scan_rvv10_gap_without_spin_orbit_coupling_eV": 4.1, "spin_orbit_coupling_included": true, "bare_ionisation_energy_eV": 8.67, "bare_electron_affinity_eV": 3.46}, "film": {"formula": "Nb5Te4", "space_group": "I4/m", "lattice_lengths_A": [10.336, 10.336, 3.685], "face": "(100)", "cells_in_the_ending": 1, "outer_planes_before_relaxing": "Te, Nb at 1.0 Å, Nb at 1.7 Å, Te at 2.3 Å", "on_the_relaxed_bare_face": "each element's outermost atom lies at a depth of 0.0 Å for Te and 1.6 Å for Nb", "note": "The lattice lengths are the unstrained crystal's, and the bare levels the strained film's.", "bare_work_function_eV": 4.07}, "fit": "2 cells of Nb₅Te₄(100) on 3 of LuNbO₄(010), with [001] along [102], in 77.6 Å² and 198 atoms; the film is strained by +2.3% and −0.5% in the plane and −1.2% along its normal", "values": {"electron_barrier_eV": 0.81, "hole_barrier_eV": 4.39, "work_of_separation_J_per_m2": 0.25, "shortest_distance_across_A": 2.68, "interface_dipole_eV": -0.21}, "standard_errors": {}, "definitions": {"electron_barrier_eV": "The substrate's conduction edge less the Fermi level.", "hole_barrier_eV": "The Fermi level less the substrate's valence edge.", "work_of_separation_J_per_m2": "The energy to part the interface into two relaxed slabs, with the film still strained.", "shortest_distance_across_A": "The shortest distance between an atom of the substrate and one of the film.", "interface_dipole_eV": "How far joining raises the film's levels against the substrate's, from where a common vacuum level puts them."}, "search": ["the learned potential PET-MAD, with D3's dispersion, relaxed 32 placings, and has a work of separation of 0.42 J/m² for this one", "LuNbO₄ ends, before relaxing and in one cell of its face, in O₂, LuNb at 1.0 Å, O₂ at 1.9 Å, O₂ at 2.6 Å", "Nb₅Te₄ ends, before relaxing and in one cell of its face, in Te, Nb at 1.0 Å, Nb at 1.7 Å, Te at 2.3 Å"], "other_endings": [], "bonding": "shortest distance across 2.68 Å (Nb–O, the film's atom first); contacts within 1.17 times their covalent radii and 0.7 Å of both atoms' shortest: Nb–O 2.6 per nm² at 2.68 Å, Te–Lu 2.6 per nm² at 3.19–3.35 Å, Te–Nb 2.6 per nm² at 3.31–3.47 Å", "structure": {"cell_A": [[5.365, 5.151, 0.0], [-9.692, 5.151, 0.0], [0.0, 0.0, 51.84]], "symbols": "O O Lu Nb O O O O Nb Lu O O O O Lu Nb O O O O Nb Lu O O O O Lu Nb O O O O Nb Lu O O O O Lu Nb O O O O Nb Lu O O O O Lu Nb O O O O Nb Lu O O O O Lu Nb O O O O Nb Lu O O O O Lu Nb O O O O Nb Lu O O O O Lu Nb O O O O Nb Lu O O O O Lu Nb O O O O Nb Lu O O O O Lu Nb O O O O Nb Lu O O O O Lu Nb O O O O Nb Lu O O O O Lu Nb O O O O Nb Lu O O Te Nb Nb Te Nb Te Nb Nb Te Te Nb Nb Te Nb Te Nb Nb Te Te Nb Nb Te Nb Te Nb Nb Te Te Nb Nb Te Nb Te Nb Nb Te Te Nb Nb Te Nb Te Nb Nb Te Te Nb Nb Te Nb Te Nb Nb Te", "substrate_atoms": 144, "positions_from_the_learned_potential_A": [[-4.54, 9.21, 6.54], [-1.94, 6.26, 6.54], [-3.25, 7.73, 7.54], [-0.91, 5.16, 7.57], [-7.15, 3.91, 8.41], [0.31, 6.4, 8.41], [-2.25, 6.46, 9.21], [-4.24, 9.0, 9.21], [-3.42, 5.15, 9.99], [-0.73, 7.73, 10.22], [0.39, 6.01, 11.1], [-7.23, 4.29, 11.1], [-2.03, 6.86, 11.94], [-4.8, 3.44, 11.94], [-0.91, 5.15, 12.85], [-3.25, 7.73, 13.05], [-4.39, 6.43, 13.89], [-2.1, 9.02, 13.89], [-4.95, 3.87, 14.57], [-1.88, 6.43, 14.57], [-0.74, 7.73, 15.41], [-3.42, 5.15, 15.6], [-1.95, 8.59, 16.51], [-4.54, 6.86, 16.51], [-4.37, 9.43, 17.3], [-2.12, 6.02, 17.3], [-3.25, 7.73, 18.21], [-0.91, 5.15, 18.41], [-7.07, 3.86, 19.24], [0.24, 6.44, 19.24], [-2.27, 6.44, 19.92], [-4.22, 9.01, 19.92], [-3.42, 5.15, 20.76], [-0.74, 7.73, 20.96], [0.39, 6.02, 21.87], [-7.23, 4.28, 21.87], [-2.05, 6.87, 22.75], [-4.81, 3.46, 22.71], [-5.92, 5.15, 23.58], [-3.26, 7.72, 23.86], [-4.43, 6.44, 24.7], [-2.06, 9.02, 24.68], [-4.95, 3.87, 25.42], [-1.94, 6.49, 25.43], [-0.8, 7.79, 26.24], [-3.4, 5.13, 26.29], [-1.95, 8.79, 27.4], [-4.69, 6.83, 27.5], [0.13, 4.06, 6.54], [-6.96, 6.26, 6.54], [1.42, 2.58, 7.54], [-5.93, 5.16, 7.57], [2.89, 3.91, 8.41], [-4.7, 6.4, 8.41], [-7.27, 6.46, 9.21], [0.43, 3.85, 9.21], [-8.44, 5.15, 9.99], [-5.75, 7.73, 10.22], [-4.63, 6.01, 11.1], [2.81, 4.29, 11.1], [-7.05, 6.86, 11.94], [-4.46, 8.59, 11.94], [-5.93, 5.15, 12.85], [1.43, 2.58, 13.05], [0.28, 1.28, 13.89], [2.57, 3.87, 13.89], [-4.61, 9.02, 14.57], [-6.9, 6.43, 14.57], [-5.75, 7.73, 15.41], [-8.44, 5.15, 15.6], [2.73, 3.44, 16.51], [0.13, 1.71, 16.51], [0.3, 4.28, 17.3], [-7.14, 6.02, 17.3], [1.43, 2.58, 18.21], [-5.93, 5.15, 18.41], [2.96, 3.86, 19.24], [-4.78, 6.44, 19.24], [-7.29, 6.44, 19.92], [0.45, 3.86, 19.92], [-8.44, 5.15, 20.76], [-5.75, 7.73, 20.96], [-4.63, 6.02, 21.87], [2.81, 4.28, 21.87], [-7.04, 6.85, 22.75], [-4.45, 8.58, 22.74], [4.11, 5.16, 23.54], [1.43, 2.58, 23.81], [0.27, 1.27, 24.62], [2.64, 3.84, 24.62], [-4.54, 8.99, 25.43], [-6.95, 6.47, 25.51], [-5.77, 7.77, 26.28], [-8.47, 5.17, 26.3], [2.88, 3.72, 27.29], [-0.04, 1.47, 27.29], [-4.89, 4.06, 6.54], [3.07, 6.26, 6.54], [-3.59, 2.58, 7.54], [4.11, 5.16, 7.57], [-2.13, 3.91, 8.41], [-0.03, 1.25, 8.41], [2.77, 6.46, 9.21], [-4.59, 3.85, 9.21], [1.6, 5.15, 9.99], [-1.08, 2.58, 10.22], [0.05, 0.86, 11.1], [-2.21, 4.29, 11.1], [-2.38, 1.71, 11.94], [0.22, 3.44, 11.94], [4.11, 5.15, 12.85], [-3.59, 2.58, 13.05], [0.63, 6.43, 13.89], [-2.44, 3.87, 13.89], [0.07, 3.87, 14.57], [-2.23, 1.28, 14.57], [-1.08, 2.58, 15.41], [1.6, 5.15, 15.6], [-2.29, 3.44, 16.51], [0.48, 6.86, 16.51], [-4.72, 4.28, 17.3], [2.9, 6.02, 17.3], [-3.59, 2.58, 18.21], [4.11, 5.15, 18.41], [-2.06, 3.86, 19.24], [-0.11, 1.29, 19.24], [2.75, 6.44, 19.92], [-4.57, 3.86, 19.92], [1.6, 5.15, 20.76], [-1.08, 2.58, 20.96], [0.04, 0.87, 21.87], [-2.21, 4.28, 21.87], [-2.37, 1.72, 22.69], [0.23, 3.44, 22.71], [-0.92, 5.15, 23.55], [-3.58, 2.58, 23.78], [0.61, 6.43, 24.54], [-2.46, 3.9, 24.61], [0.14, 3.82, 25.37], [-2.28, 1.29, 25.33], [-1.04, 2.51, 26.17], [1.61, 5.15, 26.18], [-2.11, 3.54, 27.2], [0.38, 6.67, 27.08], [-5.5, 4.67, 45.3], [-0.34, 7.34, 43.75], [-4.73, 6.57, 43.22], [-0.33, 4.63, 42.71], [-2.25, 6.66, 41.8], [-6.97, 6.23, 41.45], [0.41, 6.54, 40.7], [-4.47, 6.3, 40.04], [2.14, 4.52, 39.82], [-1.83, 6.22, 38.98], [-7.63, 7.05, 38.76], [-2.76, 1.59, 38.07], [-5.11, 7.08, 37.46], [2.58, 4.08, 36.84], [0.56, 6.22, 36.22], [-7.15, 6.57, 35.61], [3.09, 6.25, 34.92], [-5.52, 4.7, 34.4], [3.01, 3.61, 33.88], [0.12, 7.23, 33.48], [-4.85, 7.07, 32.59], [-0.21, 4.48, 32.27], [-5.07, 4.42, 31.63], [-4.65, 9.2, 30.6], [0.37, 6.93, 30.81], [-4.29, 6.55, 29.73], [-4.62, 3.81, 28.9], [-2.82, 7.25, 45.3], [-3.03, 4.76, 43.75], [-7.42, 3.99, 43.22], [-3.01, 2.05, 42.71], [-4.94, 4.09, 41.8], [-4.29, 8.81, 41.45], [-2.27, 3.96, 40.7], [-1.78, 8.87, 40.04], [-0.54, 1.95, 39.82], [-4.52, 3.64, 38.98], [-4.95, 9.63, 38.76], [-0.08, 4.16, 38.07], [-7.79, 4.51, 37.46], [-0.11, 1.51, 36.84], [-2.12, 3.65, 36.22], [-4.46, 9.15, 35.61], [0.41, 3.68, 34.92], [-2.66, 7.08, 34.53], [0.37, 1.02, 33.86], [-2.9, 4.23, 33.53], [-2.47, 9.22, 32.53], [-2.65, 1.59, 32.23], [-2.32, 6.53, 31.74], [-7.08, 6.33, 30.67], [-2.58, 3.89, 30.78], [-1.97, 8.6, 29.85], [-1.62, 5.88, 29.03]], "relaxed_positions_A": [[-4.54, 9.21, 6.54], [-1.94, 6.26, 6.54], [-3.25, 7.73, 7.54], [-0.91, 5.16, 7.57], [-7.15, 3.91, 8.41], [0.31, 6.4, 8.41], [-2.25, 6.46, 9.21], [-4.24, 9.0, 9.21], [-3.42, 5.15, 9.99], [-0.73, 7.73, 10.22], [0.39, 6.01, 11.1], [-7.23, 4.29, 11.1], [-2.03, 6.86, 11.94], [-4.8, 3.44, 11.94], [-0.91, 5.15, 12.85], [-3.25, 7.73, 13.05], [-4.39, 6.43, 13.89], [-2.1, 9.02, 13.89], [-4.95, 3.87, 14.57], [-1.88, 6.43, 14.57], [-0.74, 7.73, 15.41], [-3.42, 5.15, 15.6], [-1.95, 8.59, 16.51], [-4.54, 6.86, 16.51], [-4.37, 9.43, 17.3], [-2.12, 6.02, 17.3], [-3.25, 7.73, 18.21], [-0.91, 5.15, 18.41], [-7.07, 3.86, 19.24], [0.24, 6.44, 19.24], [-2.27, 6.44, 19.92], [-4.22, 9.01, 19.92], [-3.42, 5.15, 20.76], [-0.74, 7.73, 20.96], [0.39, 6.02, 21.87], [-7.23, 4.28, 21.87], [-2.04, 6.86, 22.69], [-4.82, 3.46, 22.66], [-5.92, 5.15, 23.59], [-3.25, 7.72, 23.8], [-4.4, 6.42, 24.62], [-2.08, 9.02, 24.59], [-4.94, 3.88, 25.36], [-1.93, 6.46, 25.36], [-0.76, 7.75, 26.21], [-3.41, 5.15, 26.27], [-1.94, 8.77, 27.28], [-4.69, 6.77, 27.35], [0.13, 4.06, 6.54], [-6.96, 6.26, 6.54], [1.42, 2.58, 7.54], [-5.93, 5.16, 7.57], [2.89, 3.91, 8.41], [-4.7, 6.4, 8.41], [-7.27, 6.46, 9.21], [0.43, 3.85, 9.21], [-8.44, 5.15, 9.99], [-5.75, 7.73, 10.22], [-4.63, 6.01, 11.1], [2.81, 4.29, 11.1], [-7.05, 6.86, 11.94], [-4.46, 8.59, 11.94], [-5.93, 5.15, 12.85], [1.43, 2.58, 13.05], [0.28, 1.28, 13.89], [2.57, 3.87, 13.89], [-4.61, 9.02, 14.57], [-6.9, 6.43, 14.57], [-5.75, 7.73, 15.41], [-8.44, 5.15, 15.6], [2.73, 3.44, 16.51], [0.13, 1.71, 16.51], [0.3, 4.28, 17.3], [-7.14, 6.02, 17.3], [1.43, 2.58, 18.21], [-5.93, 5.15, 18.41], [2.96, 3.86, 19.24], [-4.78, 6.44, 19.24], [-7.29, 6.44, 19.92], [0.45, 3.86, 19.92], [-8.44, 5.15, 20.76], [-5.75, 7.73, 20.96], [-4.63, 6.02, 21.87], [2.81, 4.28, 21.87], [-7.03, 6.84, 22.68], [-4.46, 8.59, 22.69], [4.12, 5.15, 23.55], [1.43, 2.58, 23.75], [0.29, 1.26, 24.55], [2.61, 3.86, 24.55], [-4.55, 9.0, 25.35], [-6.94, 6.46, 25.41], [-5.76, 7.76, 26.23], [-8.44, 5.15, 26.22], [2.87, 3.72, 27.22], [-0.02, 1.44, 27.22], [-4.89, 4.06, 6.54], [3.07, 6.26, 6.54], [-3.59, 2.58, 7.54], [4.11, 5.16, 7.57], [-2.13, 3.91, 8.41], [-0.03, 1.25, 8.41], [2.77, 6.46, 9.21], [-4.59, 3.85, 9.21], [1.6, 5.15, 9.99], [-1.08, 2.58, 10.22], [0.05, 0.86, 11.1], [-2.21, 4.29, 11.1], [-2.38, 1.71, 11.94], [0.22, 3.44, 11.94], [4.11, 5.15, 12.85], [-3.59, 2.58, 13.05], [0.63, 6.43, 13.89], [-2.44, 3.87, 13.89], [0.07, 3.87, 14.57], [-2.23, 1.28, 14.57], [-1.08, 2.58, 15.41], [1.6, 5.15, 15.6], [-2.29, 3.44, 16.51], [0.48, 6.86, 16.51], [-4.72, 4.28, 17.3], [2.9, 6.02, 17.3], [-3.59, 2.58, 18.21], [4.11, 5.15, 18.41], [-2.06, 3.86, 19.24], [-0.11, 1.29, 19.24], [2.75, 6.44, 19.92], [-4.57, 3.86, 19.92], [1.6, 5.15, 20.76], [-1.08, 2.58, 20.96], [0.04, 0.87, 21.87], [-2.21, 4.28, 21.87], [-2.37, 1.71, 22.64], [0.21, 3.45, 22.66], [-0.92, 5.15, 23.57], [-3.58, 2.58, 23.74], [0.63, 6.42, 24.5], [-2.47, 3.9, 24.56], [0.14, 3.83, 25.32], [-2.26, 1.27, 25.28], [-1.04, 2.51, 26.14], [1.62, 5.14, 26.13], [-2.12, 3.54, 27.15], [0.42, 6.64, 27.06], [-5.58, 4.75, 45.35], [-0.42, 7.42, 43.8], [-4.81, 6.65, 43.26], [-0.41, 4.71, 42.76], [-2.33, 6.74, 41.85], [-7.05, 6.31, 41.5], [0.33, 6.62, 40.75], [-4.54, 6.38, 40.09], [2.06, 4.6, 39.87], [-1.91, 6.3, 39.02], [-7.71, 7.13, 38.8], [-2.84, 1.66, 38.12], [-5.19, 7.16, 37.51], [2.5, 4.16, 36.89], [0.49, 6.3, 36.27], [-7.22, 6.65, 35.66], [3.02, 6.33, 34.97], [-5.55, 4.74, 34.52], [2.97, 3.66, 33.92], [0.01, 7.27, 33.53], [-4.85, 7.08, 32.71], [-0.26, 4.52, 32.28], [-5.23, 4.34, 31.7], [-4.65, 9.2, 30.74], [0.38, 6.97, 30.77], [-4.29, 6.51, 29.98], [-4.7, 3.88, 28.9], [-2.9, 7.33, 45.35], [-3.1, 4.84, 43.8], [-7.49, 4.07, 43.26], [-3.09, 2.13, 42.76], [-5.01, 4.17, 41.85], [-4.37, 8.89, 41.5], [-2.35, 4.04, 40.75], [-1.86, 8.95, 40.09], [-0.62, 2.03, 39.87], [-4.6, 3.72, 39.02], [-5.03, 9.71, 38.8], [-0.16, 4.24, 38.12], [-7.87, 4.59, 37.51], [-0.19, 1.59, 36.89], [-2.2, 3.73, 36.27], [-4.54, 9.23, 35.66], [0.33, 3.76, 34.97], [-2.73, 7.15, 34.65], [0.31, 1.09, 33.92], [-2.96, 4.36, 33.54], [-2.54, 9.28, 32.73], [-2.75, 1.71, 32.32], [-2.25, 6.65, 31.81], [-7.14, 6.36, 30.76], [-2.69, 3.99, 30.81], [-1.99, 8.62, 29.95], [-1.66, 5.94, 29.02]], "largest_force_eV_per_A": 0.134}, "notes_on_the_results": {"warnings": ["Relaxation hadn't settled in the joined cell (0.13 eV/Å)."]}, "run_times": ["structure search with the learned potential PET-MAD and D3 (198 atoms): 445 s on 16 vCPUs (AMD EPYC).", "r²SCAN+rVV10 potentials and edges of a bulk crystal in our DFT code (12 atoms): 8 s on 16 vCPUs (AMD EPYC).", "HSE06 band edges of a bulk crystal in our DFT code (12 atoms): 42 s on 16 vCPUs (AMD EPYC).", "r²SCAN+rVV10 relaxation of a slab in our DFT code, 4 runs (144 to 198 atoms): 670 to 7,697 s each on 16 vCPUs (Intel Xeon).", "r²SCAN+rVV10 single point of a slab in our DFT code (198 atoms): 1,973 s on 60 vCPUs (AMD EPYC).", "r²SCAN+rVV10 single point of a slab in our DFT code (144 atoms): 933 s on 16 vCPUs (Intel Xeon).", "r²SCAN+rVV10 relaxation of a slab in our DFT code (54 atoms): 158 s on 16 vCPUs (Intel Xeon).", "r²SCAN+rVV10 single point of a slab in our DFT code (54 atoms): 169 s on 16 vCPUs (Intel Xeon)."]}